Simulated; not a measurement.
{"reaction": "MoI4 + SiCl4 → MoClI3 + SiCl3I", "what": "Exchange of ligands in the gas: I on Mo changes places with Cl on the Si of SiCl4.", "about": "One reaction of two uncharged molecules in the gas. The first is a precursor for atomic layer or chemical vapour deposition, a fragment of one or the product of its earlier exchanges, and the other a co-reactant, etchant, by-product or radical that it may meet. Such reactions run where doses overlap, and are only analogues of those on a surface. The reaction was listed by rule, so the same pair may react faster in another way, and its molecules may never have been made. Each is taken as a monomer, though some, such as BH3 and many of Al's, dimerise. Formulas show which atoms are joined, and no multiple bonds.", "method": {"program": "PySCF 2.15.1, in Gaussian basis sets with density fitting. Elements beyond Kr have scalar-relativistic core potentials, and lighter ones no relativity.", "search": "The learned potential OrbMol-v2 searched each molecule's shapes, conformers and spins. It sought the path from random guesses with the bonds half made, and by drawing the free molecules together, and followed each saddle down on both sides. Isomers of one complex are taken to interconvert freely.", "structures": "The lowest few forms of each molecule and the lowest path's saddles were relaxed in ωB97X-D3(BJ), in def2-TZVP with def2-SVP on C and H. So were that path's intermediates, and the reactants' complex and the deepest one where the potential binds them by over 34 kJ/mol, in one whole spin. That functional also gave the harmonic vibrations (by finite differences), the dipoles, the Mayer bond orders and the Hirshfeld charges, whose free atoms are spherical, spin-restricted Hartree–Fock ones.", "energies": "Single points on those structures in def2-TZVPD, with no counterpoise correction. ωB97M-V is the main method, and each molecule has the spin that is lowest in it. Open shells are unrestricted, and so is a singlet saddle, pair's complex or molecule with a partly filled d shell, where ωB97X-D3(BJ) finds that lower. Those states were tested for stability only in that functional, from which the others start. The d⁰ molecules of Cr, Ru and Os were tested too, unless a doubt says otherwise, but are taken as open shells only where all four functionals prefer that by 8 kJ/mol or more, since exact exchange favours it. Other singlet molecules are restricted and untested. r²SCAN has no exact exchange, and usually puts barriers too low. Spin–orbit coupling is left out, but for the levels of free O, OH and halogen atoms, which are from separate first-order PBE0 runs in our DFT code.", "CCSD(T)": "On restricted Hartree–Fock orbitals with a frozen core, in def2-TZVPP, plus MP2's change on going to def2-QZVPP. It isn't extrapolated to a complete basis. Transition metals' outer s and p shells, and the d shells of Ga to Br and In to I, are correlated in these valence bases with no counterpoise correction, which overbinds their saddles and complexes (by up to 26 kJ/mol, or 39%, in a few tests in MP2).", "thermal_terms": "Ideal gases at 1 bar, of rigid rotors with unscaled harmonic vibrations, each in one conformer. The entropy of modes under about 100 cm⁻¹ is damped by Grimme's formula. All the methods share these terms.", "rates": "Transition-state theory from the free reactants over each saddle, with Eckart's tunnelling. That is in series with their meeting, as hard spheres 5 Å across, and with the products' parting, by detailed balance with such a meeting (or for a single product, with its falling apart at kT/h). They're forward rates, in the limit of high pressure, with any complex in a steady state. An error of 10 kJ/mol changes one eightfold at 300 °C. The shared entropies' error can be tenfold too, and isn't in the spread."}, "known_errors": ["Against measurements on small molecules, ωB97M-V missed three of our five marks. Its reaction enthalpies are off by 7 kJ/mol on average (8%) in 27 cases with no transition metal, which passed, and by 20 (24%) in 14 with one, which missed. Its 16 rates of abstraction are off threefold on average, which passed. Its 12 other rates are off twentyfold, and their changes between like cases by 106%, which missed. The worst are its only two of transition metals: Ti(NMe2)4 with NH3 is ten million times too slow, for no known reason, and Fe(CO)4 with H2, which changes spin, 20,000 times too fast. Its 20 activation energies are off by 7 kJ/mol (42%), which missed. In that order CCSD(T), which lacks that Ti case, is off by 6%, 16%, elevenfold, eightfold and 21%. Four more cases have no calculated rate. Nearly all the rates are of silanes and germanes, and none is of Mo, W, Ru, Rh or Ir, nor of an exchange between centres, a silylation, an addition to an oxo or a transfer of O.", "In 47 random cases with a rate, most of them small, a separate search from other random starts gave one over ten times higher in 1 (2%), by 300,000 times, and over ten times lower in 2.", "DFT refines only the potential's lowest saddle for a stage, unless that fails. "], "molecules": {"MoI4": {"spin": "triplet", "other_spins_over_it_kJ_mol": {"singlet, as one determinant that mixes spins (⟨S²⟩ is 1.01 in ωB97M-V), so the pure spin's gap can be twice this": {"ωB97M-V": 33.4, "PW6B95-D3(BJ)": 30.6, "PBE0-D3(BJ)": 33.5, "r²SCAN-D4": 39.8}}, "reacting_bonds": ["Mo–I 2.53 Å, order 1.28"], "charges_e": ["Mo +0.34"], "dipole_D": 0.0, "symmetry_number": 12}, "SiCl4": {"spin": "singlet", "reacting_bonds": ["Si–Cl 2.02 Å, order 1.25"], "charges_e": ["Si +0.34"], "dipole_D": 0.01, "symmetry_number": 12}, "MoClI3": {"spin": "triplet", "other_spins_over_it_kJ_mol": {"singlet, as one determinant that mixes spins (⟨S²⟩ is 1.01 in ωB97M-V), so the pure spin's gap can be twice this": {"ωB97M-V": 33.5, "PW6B95-D3(BJ)": 30.8, "PBE0-D3(BJ)": 33.7, "r²SCAN-D4": 40.0}}, "reacting_bonds": ["Mo–Cl 2.22 Å, order 1.13"], "charges_e": ["Mo +0.41"], "dipole_D": 0.52, "symmetry_number": 3}, "SiCl3I": {"spin": "singlet", "reacting_bonds": ["Si–I 2.39 Å, order 1.24"], "charges_e": ["Si +0.29"], "dipole_D": 0.48, "symmetry_number": 3}}, "reaction_enthalpy_at_298_K_kJ_mol": {"ωB97M-V": 25.5, "PW6B95-D3(BJ)": 29.6, "PBE0-D3(BJ)": 26.8, "r²SCAN-D4": 27.4, "CCSD(T)": 35.4, "range": "9.9 kJ/mol, 34% of their mean size", "signs": "agree"}, "of_which_zero_point_kJ_mol": -0.6, "reaction_entropy_at_298_K_J_mol_K": 29.8, "ωB97M-V_reaction_free_energy_at_1_bar_kJ_mol": {"100 °C": 14.3, "200 °C": 11.2, "300 °C": 8.2, "400 °C": 5.1}, "paths": [{"whole_spin": "triplet", "tries": 192, "path": "The lowest found. A lower one may exist.", "stages": [{"saddle_between": "the reactants' complex and the products' complex, by descents in DFT", "imaginary_mode_cm-1": "42i", "enthalpy_over_the_free_reactants_at_298_K_kJ_mol": {"ωB97M-V": 106.6, "PW6B95-D3(BJ)": 93.3, "PBE0-D3(BJ)": 92.3, "r²SCAN-D4": 111.7, "range": "19.4 kJ/mol, 19% of their mean size", "signs": "agree"}, "of_which_zero_point_kJ_mol": 1.6, "entropy_at_298_K_J_mol_K": -171.2, "parting": ["Mo–I 2.62 Å, order 0.89", "Si–Cl 2.28 Å, order 0.74"], "forming": ["Mo–Cl 2.51 Å, order 0.56", "Si–I 2.66 Å, order 0.71"], "charge_on_the_first_reactants_atoms_e": 0.14, "spin_on_them": 1.93, "structure_Å": "Mo 0.00 0.00 0.00; I 1.96 0.96 -1.30; I 0.10 -0.82 2.49; I -1.90 -0.83 -1.45; I -1.04 2.23 0.76; Cl 2.09 -4.66 1.29; Si 0.59 -3.33 1.75; Cl 1.12 -2.24 -0.17; Cl 0.59 -3.72 3.80; Cl -1.24 -3.97 1.15"}], "lowest_complexes_found": [{"what": "the reactants' complex", "enthalpy_over_the_free_reactants_at_298_K_kJ_mol": {"ωB97M-V": -12.2, "PW6B95-D3(BJ)": -17.5, "PBE0-D3(BJ)": -14.5, "r²SCAN-D4": -6.6, "range": "10.9 kJ/mol, 86% of their mean size", "signs": "agree"}, "entropy_at_298_K_J_mol_K": -132.0, "parting": ["Mo–I 2.53 Å, order 1.26", "Si–Cl 2.02 Å, order 1.22"], "forming": ["Mo–Cl 4.02 Å, order 0.02", "Si–I 4.20 Å, order 0.00"], "charge_on_the_first_reactants_atoms_e": -0.01, "spin_on_them": 2.0}]}], "rates": {"°C": [100, 200, 300, 400], "log10_rate_constant_cm3_per_molecule_and_s": {"ωB97M-V": [-30.4, -27.1, -24.9, -23.3], "PW6B95-D3(BJ)": [-28.5, -25.6, -23.7, -22.3], "PBE0-D3(BJ)": [-28.4, -25.5, -23.6, -22.2], "r²SCAN-D4": [-31.1, -27.6, -25.4, -23.7], "range": [2.7, 2.1, 1.8, 1.5]}, "ωB97M-V_log10_chance_per_collision": [-20.6, -17.4, -15.3, -13.8], "ωB97M-V_limited_at_300_°C_by": "a saddle", "ωB97M-V_tunnelling_factor_at_the_highest_saddle": [1.0, 1.0, 1.0, 1.0]}, "run_times": ["search over shapes, conformers and spins, with the learned potential OrbMol-v2, 4 runs (5 atoms): 10 to 23 s each on 4 vCPUs (AMD EPYC, Intel Xeon).", "ωB97X-D3(BJ) relaxations and vibrations, and single points in four functionals, in PySCF, 2 runs (5 atoms): 3,491 to 7,653 s each on 16 vCPUs (AMD EPYC).", "ωB97X-D3(BJ) relaxations and vibrations, and single points in four functionals, in PySCF, 2 runs (5 atoms): 105 to 157 s each on 8 vCPUs (AMD EPYC).", "search for a reaction's path, with the learned potential OrbMol-v2, 2 runs (10 atoms): 153 to 303 s each on 16 vCPUs (AMD EPYC).", "ωB97X-D3(BJ) saddle search and vibrations, and single points in four functionals, in PySCF (10 atoms): 25,651 s on 16 vCPUs (AMD EPYC).", "ωB97X-D3(BJ) relaxation of a complex, its vibrations, and single points in four functionals, in PySCF (10 atoms): 6,454 s on 16 vCPUs (AMD EPYC).", "CCSD(T) in a triple-zeta basis, and MP2 in that and a quadruple-zeta one, in PySCF (5 atoms): 5,067 s on 32 vCPUs (AMD EPYC).", "CCSD(T) in a triple-zeta basis, and MP2 in that and a quadruple-zeta one, in PySCF, 2 runs (5 atoms): 164 to 537 s each on 8 vCPUs (AMD EPYC).", "CCSD(T) in a triple-zeta basis, and MP2 in that and a quadruple-zeta one, in PySCF (5 atoms): 7,544 s on 16 vCPUs (AMD EPYC)."]}